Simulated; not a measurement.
{"formula": "Ag9BS6", "space_group": "P1", "property": "Seebeck coefficient against doping and temperature", "of": {"carriers": "holes"}, "method": {"name": "Boltzmann equation at a constant relaxation time, on HSE06's bands with spin–orbit coupling, as our own script fitted them to its levels and r²SCAN's", "program": "The DFT code and BoltzTraP2 26.3.1", "known_error": "In our tests on 16 doped crystals with gaps under 1 eV in r²SCAN, it missed 66 measured coefficients by 20 μV/K in the median, and nine in ten by under 70."}, "notes": ["BoltzTraP2 interpolated the bands from 483 k-points that symmetry leaves distinct, and misses further points near the edges by about 1 meV.", "Each mass is that of one parabolic band with as many holes and the same conductivity or Seebeck coefficient.", "The values without an axis are for grains of all orientations side by side. In so low a symmetry the axes are the conductivity's principal ones, which are found anew at each doping and temperature.", "While one sign of carrier conducts, the coefficient depends on how the relaxation time changes with energy, and not on its length. The second set of values has scattering in proportion to the density of states, which in doped crystals missed measurements by more, nearly always falling short, and sometimes had the wrong sign.", "Doping only moves the Fermi level in the static crystal's bands, which is crude at 10²¹ per cm³. Phonon drag and polarons are left out, and whether the crystal can be so doped or so heated isn't calculated.", "The remaining notes are on the crystal's structure and ground state.", "r²SCAN puts Cu's and Ag's filled d levels too high, so such a compound's gap is typically 0.6 to 1.1 eV too narrow, and can close."], "caution": "Some of these results are doubtful; see the notes after them.", "values": {"net_doping_per_cm3": [1e+18, 1e+19, 1e+20, 1e+21], "seebeck_coefficient_microvolt_per_K": {"300 K": [596, 400, 218, 89], "600 K": [713, 515, 320, 144], "900 K": [717, 567, 370, 181]}, "seebeck_coefficient_with_scattering_by_density_of_states_microvolt_per_K": {"300 K": [492, 297, 124, 29], "600 K": [619, 421, 230, 76], "900 K": [-286, 466, 295, 119]}, "seebeck_coefficient_by_axis_microvolt_per_K": {"best conducting": {"300 K": [591, 394, 212, 76], "600 K": [701, 503, 308, 132], "900 K": [723, 557, 361, 173]}, "second": {"300 K": [609, 413, 233, 102], "600 K": [725, 527, 331, 149], "900 K": [713, 572, 375, 182]}, "third": {"300 K": [592, 396, 216, 98], "600 K": [722, 524, 330, 158], "900 K": [711, 580, 384, 196]}}, "conductivity_over_relaxation_time_1e18_per_ohm_m_s": {"300 K": [0.02, 0.2, 1.9, 14], "600 K": [0.014, 0.14, 1.4, 11], "900 K": [0.011, 0.11, 1.1, 9.2]}, "conductivity_over_relaxation_time_by_axis_1e18_per_ohm_m_s": {"best conducting": {"300 K": [0.032, 0.31, 2.9, 19], "600 K": [0.02, 0.2, 1.9, 15], "900 K": [0.015, 0.15, 1.4, 12]}, "second": {"300 K": [0.017, 0.17, 1.6, 13], "600 K": [0.013, 0.13, 1.3, 11], "900 K": [0.011, 0.1, 1.0, 9.0]}, "third": {"300 K": [0.013, 0.13, 1.2, 8.4], "600 K": [0.0091, 0.091, 0.88, 7.5], "900 K": [0.0076, 0.073, 0.72, 6.5]}}, "undoped_seebeck_coefficient_microvolt_per_K": {"900 K": -548}, "undoped_seebeck_coefficient_with_scattering_by_density_of_states_microvolt_per_K": {"900 K": -622}, "undoped_seebeck_coefficient_by_axis_microvolt_per_K": {"best conducting": {"900 K": -568}, "second": {"900 K": -527}, "third": {"900 K": -546}}, "undoped_conductivity_over_relaxation_time_1e18_per_ohm_m_s": {"900 K": 0.0067}, "undoped_conductivity_over_relaxation_time_by_axis_1e18_per_ohm_m_s": {"best conducting": {"900 K": 0.0077}, "second": {"900 K": 0.0066}, "third": {"900 K": 0.006}}, "undoped_carriers_of_each_sign_per_cm3": {"900 K": 5.1e+16}, "fermi_level_below_the_valence_band_top_eV": {"300 K": [-0.11, -0.05, 0.02, 0.12], "600 K": [-0.3, -0.18, -0.05, 0.09], "900 K": [-0.51, -0.33, -0.15, 0.05]}, "conductivity_mass_in_electron_masses": {"300 K": [1.4, 1.4, 1.5, 2.1], "600 K": [2.0, 2.0, 2.1, 2.5], "900 K": [2.6, 2.6, 2.7, 3.1]}, "seebeck_mass_in_electron_masses": {"300 K": [2.2, 2.2, 2.4, 3.1], "600 K": [2.7, 2.7, 2.8, 2.9], "900 K": [2.8, 2.8, 2.8, 2.7]}, "highest_power_factor_over_relaxation_time_1e10_W_per_m_K2_s": {"300 K": 11, "600 K": 24, "900 K": 30}, "doping_at_that_power_factor_per_cm3": {"300 K": 5e+20, "600 K": 7e+20, "900 K": 1e+21}, "seebeck_coefficient_at_that_power_factor_microvolt_per_K": {"300 K": 118, "600 K": 165, "900 K": 181}, "gap_of_these_bands_eV": 1.17}, "structure": {"cell": {"a": 7.466, "b": 7.469, "c": 7.486, "alpha": 90.58, "beta": 119.22, "gamma": 119.44}, "sites": [["Ag", "1a", 0, 0, 0], ["Ag", "1a", 0.0145, 0.2612, 0.3816], ["Ag", "1a", 0.3261, 0.1055, 0.4981], ["Ag", "1a", 0.339, 0.3267, 0.8968], ["Ag", "1a", 0.4026, 0.7879, 0.3891], ["Ag", "1a", 0.5687, 0.5844, 0.6983], ["Ag", "1a", 0.7537, 0.389, 0.4617], ["Ag", "1a", 0.8292, 0.8147, 0.4182], ["Ag", "1a", 0.8626, 0.3636, 0.8887], ["B", "1a", 0.3856, 0.8637, 0.9057], ["S", "1a", 0.1652, 0.7628, 1.0017], ["S", "1a", 0.186, 0.7625, 0.5896], ["S", "1a", 0.3651, 0.3875, 0.3179], ["S", "1a", 0.5949, 0.7522, 1.0084], ["S", "1a", 0.6025, 0.1794, 0.0273], ["S", "1a", 0.8698, 0.1226, 0.6392]], "relaxed_in": "r²SCAN", "starting_structure": "a guess, made by putting other elements into another crystal's structure, and relaxing or resizing it with learned potentials"}, "ground_state": {"method": "r²SCAN", "program": "dft", "energy_above_hull_meV_per_atom": 0, "magnetic_order": "none"}, "notes_on_the_results": {"notes": ["The bands are r²SCAN's, corrected by a fit to HSE06's own levels at 44 k-points. Near the edges the fit misses a point that is left out of it by about 5 meV, on average.", "The bands have a gap of 1.17 eV, against a gap of 0.63 eV in r²SCAN with spin–orbit coupling.", "Within 0.3 eV of their top, the valence bands have maxima at a point near k = (0.14, 0.13, −0.12) (2 valleys, in one spin–orbit branch), at a point near k = (−0.15, 0.03, 0.18) (2 valleys, in one spin–orbit branch, 0.03 eV lower), at a point near k = (0.14, 0.13, −0.12) (2 valleys, in one spin–orbit branch, 0.04 eV lower), at a point near k = (0.04, 0.12, −0.17) (2 valleys, in one spin–orbit branch, 0.12 eV lower) and further off at other points. Here k is in the reciprocal axes of the conventional cell. Valleys with a barrier of under 15 meV between them count as one. Where the coupling parts the spins, a valley that is named for a point may lie beside it.", "The undoped crystal's own electrons and holes change the coefficient by 10 μV/K or more up to 10¹⁸ per cm³ at 900 K, and the second set's often at heavier doping and lower temperature too. Those values hang on the gap, and on giving electrons and holes the same relaxation time.", "The undoped values hang on the gap, and the coefficient above all on the assumption that electrons and holes have the same relaxation time. At 900 K they hold only for a perfect crystal, since a real one's defects can outnumber so few carriers. At 300 and 600 K the gap is too wide for the sums to give them.", "The highest power factor is sought among the dopings of 10¹⁷ to 10²¹ per cm³ that give the coefficient the carriers' own sign, and leave the Fermi level within 0.5 eV of the gap. At 900 K it is still rising at one of those limits."]}, "run_times": {"this_property": ["r²SCAN+SOC single point with band energies, 11 runs (16 atoms, 4×4×4 k-mesh): from 50 s (bands at 40 k-points) to 3.5 min (bands at 74 k-points) on 16 vCPUs, summing to 23 min.", "Gaussian-process model of a hybrid's correction to the bands, 3 runs: 3 to 5 s each on 4 vCPUs (Intel Xeon), summing to 12 s.", "HSE06+SOC single point with band energies, 5 runs (16 atoms, 3×3×3 k-mesh, bands at 6 k-points, light settings): 4.0 to 5.8 min each on 32 vCPUs (Intel Xeon), summing to 25 min.", "BoltzTraP2, band interpolation and Boltzmann transport (16 atoms, 14 bands, 483 irreducible k-points): 26 s on 4 vCPUs (Intel Xeon).", "BoltzTraP2, band interpolation and search for valleys (16 atoms, 14 bands, 483 irreducible k-points): 22 s on 4 vCPUs (Intel Xeon).", "Together these used 19 vCPU-hours."]}}